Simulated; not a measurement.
{"reaction": "TaH2F3 + SiH4 → TaH3F2 + SiH3F", "what": "Exchange of ligands in the gas: F on Ta changes places with H on the Si of SiH4.", "about": "One reaction of two uncharged molecules in the gas. The first is a precursor for atomic layer or chemical vapour deposition, a fragment of one or the product of its earlier exchanges, and the other a co-reactant, etchant, by-product or radical that it may meet. Such reactions run where doses overlap, and are only analogues of those on a surface. The reaction was listed by rule, so the same pair may react faster in another way, and its molecules may never have been made. Each is taken as a monomer, though some, such as BH3 and many of Al's, dimerise. Formulas show which atoms are joined, and no multiple bonds.", "method": {"program": "PySCF 2.15.1, in Gaussian basis sets with density fitting. Elements beyond Kr have scalar-relativistic core potentials, and lighter ones no relativity.", "search": "The learned potential OrbMol-v2 searched each molecule's shapes, conformers and spins. It sought the path from random guesses with the bonds half made, and by drawing the free molecules together, and followed each saddle down on both sides. Isomers of one complex are taken to interconvert freely.", "structures": "The lowest few forms of each molecule and the lowest path's saddles were relaxed in ωB97X-D3(BJ), in def2-TZVP with def2-SVP on C and H. So were that path's intermediates, and the reactants' complex and the deepest one where the potential binds them by over 34 kJ/mol, in one whole spin. That functional also gave the harmonic vibrations (by finite differences), the dipoles, the Mayer bond orders and the Hirshfeld charges, whose free atoms are spherical, spin-restricted Hartree–Fock ones.", "energies": "Single points on those structures in def2-TZVPD, with no counterpoise correction. ωB97M-V is the main method, and each molecule has the spin that is lowest in it. Open shells are unrestricted, and so is a singlet saddle, pair's complex or molecule with a partly filled d shell, where ωB97X-D3(BJ) finds that lower. Those states were tested for stability only in that functional, from which the others start. The d⁰ molecules of Cr, Ru and Os were tested too, unless a doubt says otherwise, but are taken as open shells only where all four functionals prefer that by 8 kJ/mol or more, since exact exchange favours it. Other singlet molecules are restricted and untested. r²SCAN has no exact exchange, and usually puts barriers too low. Spin–orbit coupling is left out, but for the levels of free O, OH and halogen atoms, which are from separate first-order PBE0 runs in our DFT code.", "CCSD(T)": "On restricted Hartree–Fock orbitals with a frozen core, in def2-TZVPP, plus MP2's change on going to def2-QZVPP. It isn't extrapolated to a complete basis. Transition metals' outer s and p shells, and the d shells of Ga to Br and In to I, are correlated in these valence bases with no counterpoise correction, which overbinds their saddles and complexes (by up to 26 kJ/mol, or 39%, in a few tests in MP2).", "thermal_terms": "Ideal gases at 1 bar, of rigid rotors with unscaled harmonic vibrations, each in one conformer. The entropy of modes under about 100 cm⁻¹ is damped by Grimme's formula. All the methods share these terms.", "rates": "Transition-state theory from the free reactants over each saddle, with Eckart's tunnelling. That is in series with their meeting, as hard spheres 5 Å across, and with the products' parting, by detailed balance with such a meeting (or for a single product, with its falling apart at kT/h). They're forward rates, in the limit of high pressure, with any complex in a steady state. An error of 10 kJ/mol changes one eightfold at 300 °C. The shared entropies' error can be tenfold too, and isn't in the spread."}, "known_errors": ["Against measurements on small molecules, ωB97M-V missed three of our five marks. Its reaction enthalpies are off by 7 kJ/mol on average (8%) in 27 cases with no transition metal, which passed, and by 20 (24%) in 14 with one, which missed. Its 16 rates of abstraction are off threefold on average, which passed. Its 12 other rates are off twentyfold, and their changes between like cases by 106%, which missed. The worst are its only two of transition metals: Ti(NMe2)4 with NH3 is ten million times too slow, for no known reason, and Fe(CO)4 with H2, which changes spin, 20,000 times too fast. Its 20 activation energies are off by 7 kJ/mol (42%), which missed. In that order CCSD(T), which lacks that Ti case, is off by 6%, 16%, elevenfold, eightfold and 21%. Four more cases have no calculated rate. Nearly all the rates are of silanes and germanes, and none is of Mo, W, Ru, Rh or Ir, nor of an exchange between centres, a silylation, an addition to an oxo or a transfer of O.", "In 47 random cases with a rate, most of them small, a separate search from other random starts gave one over ten times higher in 1 (2%), by 300,000 times, and over ten times lower in 2.", "DFT refines only the potential's lowest saddle for a stage, unless that fails. "], "molecules": {"TaH2F3": {"spin": "singlet", "reacting_bonds": ["Ta–F 1.87 Å, order 1.06"], "charges_e": ["Ta +0.84"], "dipole_D": 0.05, "symmetry_number": 2}, "SiH4": {"spin": "singlet", "reacting_bonds": ["Si–H 1.48 Å, order 0.96"], "charges_e": ["Si +0.29"], "dipole_D": 0.0, "symmetry_number": 12}, "TaH3F2": {"spin": "singlet", "reacting_bonds": ["Ta–H 1.73 Å, order 0.96"], "charges_e": ["Ta +0.73"], "dipole_D": 1.31, "symmetry_number": 2}, "SiH3F": {"spin": "singlet", "reacting_bonds": ["Si–F 1.61 Å, order 1.06"], "charges_e": ["Si +0.43"], "dipole_D": 1.32, "symmetry_number": 3}}, "reaction_enthalpy_at_298_K_kJ_mol": {"ωB97M-V": 43.9, "PW6B95-D3(BJ)": 47.3, "PBE0-D3(BJ)": 46.2, "r²SCAN-D4": 58.0, "CCSD(T)": 38.6, "range": "19.4 kJ/mol, 41% of their mean size", "signs": "agree"}, "of_which_zero_point_kJ_mol": 1.0, "reaction_entropy_at_298_K_J_mol_K": 14.9, "ωB97M-V_reaction_free_energy_at_1_bar_kJ_mol": {"100 °C": 38.3, "200 °C": 36.7, "300 °C": 35.2, "400 °C": 33.6}, "paths": [{"whole_spin": "singlet", "tries": 192, "path": "The lowest found. A lower one may exist.", "stages": [{"saddle_between": "the reactants' complex and the products' complex, by descents in DFT", "imaginary_mode_cm-1": "220i", "enthalpy_over_the_free_reactants_at_298_K_kJ_mol": {"ωB97M-V": 55.5, "PW6B95-D3(BJ)": 52.5, "PBE0-D3(BJ)": 53.8, "r²SCAN-D4": 58.5, "CCSD(T)": 54.1, "range": "6.0 kJ/mol, 11% of their mean size", "signs": "agree"}, "of_which_zero_point_kJ_mol": 9.2, "entropy_at_298_K_J_mol_K": -144.4, "parting": ["Ta–F 2.12 Å, order 0.41", "Si–H 1.79 Å, order 0.35"], "forming": ["Ta–H 1.83 Å, order 0.58", "Si–F 1.79 Å, order 0.62"], "other_bonds_between_the_two": ["Ta–Si 3.01 Å, order 0.23"], "charge_on_the_first_reactants_atoms_e": 0.0, "structure_Å": "Ta 0.00 0.00 0.00; F -0.69 1.52 0.79; F 0.77 -1.56 -1.21; F -1.05 -1.44 0.58; H -0.36 0.57 -1.63; H 1.51 0.01 0.88; Si 1.87 -0.64 -2.28; H 3.19 -0.91 -1.67; H 1.51 0.48 -0.92; H 1.57 -1.63 -3.35; H 1.88 0.65 -3.03"}], "lowest_complexes_found": [{"what": "the reactants' complex", "enthalpy_over_the_free_reactants_at_298_K_kJ_mol": {"ωB97M-V": -28.5, "PW6B95-D3(BJ)": -33.0, "PBE0-D3(BJ)": -36.5, "r²SCAN-D4": -34.3, "range": "8.0 kJ/mol, 24% of their mean size", "signs": "agree"}, "entropy_at_298_K_J_mol_K": -133.8, "parting": ["Ta–F 1.88 Å, order 1.06", "Si–H 1.54 Å, order 0.65"], "forming": ["Ta–H 2.02 Å, order 0.27", "Si–F 3.43 Å, order 0.00"], "other_bonds_between_the_two": ["Ta–Si 3.07 Å, order 0.26", "H–Si 2.24 Å, order 0.12"], "charge_on_the_first_reactants_atoms_e": -0.09}]}], "rates": {"°C": [100, 200, 300, 400], "log10_rate_constant_cm3_per_molecule_and_s": {"ωB97M-V": [-21.7, -19.9, -18.7, -17.9], "PW6B95-D3(BJ)": [-21.3, -19.6, -18.5, -17.6], "PBE0-D3(BJ)": [-21.5, -19.8, -18.6, -17.7], "r²SCAN-D4": [-22.2, -20.3, -19.0, -18.1], "CCSD(T)": [-21.5, -19.8, -18.6, -17.8], "range": [0.9, 0.7, 0.5, 0.5]}, "ωB97M-V_log10_chance_per_collision": [-12.4, -10.6, -9.5, -8.6], "ωB97M-V_limited_at_300_°C_by": "a saddle", "ωB97M-V_tunnelling_factor_at_the_highest_saddle": [1.0, 1.0, 1.0, 1.0]}, "run_times": ["search over shapes, conformers and spins, with the learned potential OrbMol-v2, 4 runs (5 to 6 atoms): 13 to 28 s each on 4 vCPUs (AMD EPYC, Intel Xeon).", "ωB97X-D3(BJ) relaxations and vibrations, and single points in four functionals, in PySCF, 3 runs (6 atoms): 88 to 149 s each on 8 vCPUs (AMD EPYC, Intel Xeon).", "search for forms with the ligands in other places, with the learned potential OrbMol-v2, 2 runs (6 atoms): 28 to 34 s each on 4 vCPUs (AMD EPYC).", "ωB97X-D3(BJ) relaxations and vibrations, and single points in four functionals, in PySCF, 3 runs (5 to 6 atoms): 24 to 95 s each on 4 vCPUs (AMD EPYC, Intel Xeon).", "search for a reaction's path, with the learned potential OrbMol-v2, 2 runs (11 atoms): 253 to 396 s each on 16 vCPUs (AMD EPYC, Intel Xeon).", "ωB97X-D3(BJ) saddle search and vibrations, and single points in four functionals, in PySCF (11 atoms): 1,772 s on 8 vCPUs (Intel Xeon).", "ωB97X-D3(BJ) relaxation of a complex, its vibrations, and single points in four functionals, in PySCF (11 atoms): 722 s on 8 vCPUs (Intel Xeon).", "CCSD(T) in a triple-zeta basis, and MP2 in that and a quadruple-zeta one, in PySCF (11 atoms): 1,111 s on 16 vCPUs (AMD EPYC).", "CCSD(T) in a triple-zeta basis, and MP2 in that and a quadruple-zeta one, in PySCF (6 atoms): 214 s on 8 vCPUs (Intel Xeon).", "CCSD(T) in a triple-zeta basis, and MP2 in that and a quadruple-zeta one, in PySCF, 3 runs (5 to 6 atoms): 18 to 155 s each on 4 vCPUs (AMD EPYC)."]}